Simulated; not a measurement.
{"material": "P-1 CaGe₂O₅(10-1) on Pnma GeS(001)", "family": "junctions of semiconductors and insulators", "design": {"substrate": "GeS", "film": "CaGe2O5", "fit": 1}, "method": "One abrupt interface between two stoichiometric slabs in vacuum, at 0 K, with the film strained to the substrate. Indices are on the axes of each space group's standard setting. Each crystal was relaxed beforehand in r²SCAN+rVV10 in VASP. The learned potential PET-MAD ranked its faces and endings, and with D3 chose the arrangement, and but for magnetic metals and some other magnets set the film's thinning and inner displacements and each slab's far face, which DFT holds as they are. r²SCAN+rVV10 in our DFT code (PAW, 480 eV, dipole correction) relaxed up to 6 Å on each side of the interface, and the same atoms of each slab alone, for up to three pairs of endings. The values are those of the pair with the highest work of separation less the cost of its two cuts, which is the potential's less what the bare slabs gain in DFT. Band edges are those of the unstrained bulk crystals in HSE06, plus any spin–orbit shift from r²SCAN in VASP, lined up by the atoms' potentials in each slab's middle, and followed to the interface along any field there.", "check_against_measurements": {"summary": "The valence offsets were compared with published measurements on 103 pairs, whatever face was measured, and the conduction offsets on 40, many of them derived from measured gaps. They were 0.91 and 0.93 eV off (root mean square). Half of the valence offsets were within 0.38 eV, but 19 missed by over 1 eV, and the worst by 3.9 eV. Sorted afterwards, those with a face that is said to be made neutral by a partly filled plane, or with a warning of a field, did no better than predicting no change, and those with a gap of over 6 eV were about 1.2 eV off. The work and the dipole are unchecked. About a fifth of the library was added after this comparison: most of its magnets, ordered alloys and semimetals, every crystal of over 24 atoms, and those with Pr, Nd or a noble gas.", "properties": {"valence offset": {"bar": "missed, with a mean error in a change of 0.92 eV, against a bar of 0.35 and 1.76 for predicting no change", "least_change_taken_as_resolved": "0.95 eV"}, "conduction offset": {"bar": "missed, with a mean error in a change of 0.70 eV, against a bar of 0.35 and 1.42 for predicting no change", "least_change_taken_as_resolved": "0.95 eV"}}}, "warnings": ["Nothing tests how far the two crystals would react in time, or whether this interface could be grown. Other faces, endings or oxygen contents can give very different values."], "caution": "Some of these results are doubtful; see the notes after them.", "substrate": {"formula": "GeS", "space_group": "Pnma", "lattice_lengths_A": [10.519, 3.602, 4.409], "face": "(001)", "cells_in_the_ending": 1, "outer_planes_before_relaxing": "Ge, S₂ at 1.6 Å, Ge at 2.2 Å", "on_the_relaxed_bare_face": "each element's outermost atom lies at a depth of 0.0 Å for Ge and 1.2 Å for S", "hse06_gap_eV": 1.69, "r2scan_rvv10_gap_without_spin_orbit_coupling_eV": 1.3, "spin_orbit_coupling_included": true, "bare_ionisation_energy_eV": 5.11, "bare_electron_affinity_eV": 3.42}, "film": {"formula": "CaGe2O5", "space_group": "P-1", "lattice_lengths_A": [5.413, 5.526, 6.858], "face": "(10-1)", "cells_in_the_ending": 1, "outer_planes_before_relaxing": "O₃, Ge at 0.7 Å, Ge at 1.0 Å, Ge at 1.3 Å", "on_the_relaxed_bare_face": "each element's outermost atom lies at a depth of 0.0 Å for O, 0.6 Å for Ge and 2.8 Å for Ca", "note": "The lattice lengths are the unstrained crystal's, and the bare levels the strained film's.", "hse06_gap_eV": 4.67, "r2scan_rvv10_gap_without_spin_orbit_coupling_eV": 3.48, "spin_orbit_coupling_included": true, "bare_ionisation_energy_eV": 8.95, "bare_electron_affinity_eV": 4.28}, "fit": "2 cells of CaGe₂O₅(10-1) on 2 of GeS(001), with [111] along [010], in 75.8 Å² and 208 atoms; the film is strained by +0.9% and −3.8% in the plane and +2.5% along its normal", "values": {"valence_offset_eV": -2.26, "conduction_offset_eV": 0.72, "work_of_separation_J_per_m2": 0.74, "shortest_distance_across_A": 1.82, "interface_dipole_eV": 1.58, "alignment": "straddling (type I), with the lower conduction edge in GeS and the higher valence edge in GeS"}, "standard_errors": {"work_of_separation_J_per_m2": 0.01, "valence_offset_eV": 0.29, "conduction_offset_eV": 0.29, "interface_dipole_eV": 1.21, "shortest_distance_across_A": 0.03}, "definitions": {"valence_offset_eV": "The film's valence edge less the substrate's.", "conduction_offset_eV": "The film's conduction edge less the substrate's.", "work_of_separation_J_per_m2": "The energy to part the interface into two relaxed slabs, with the film still strained.", "shortest_distance_across_A": "The shortest distance between an atom of the substrate and one of the film.", "interface_dipole_eV": "How far joining raises the film's levels against the substrate's, from where a common vacuum level puts them.", "standard_errors": "Rough allowances for tied endings, a field in a slab, charge in r²SCAN's bands or a semimetal's gap on the k-mesh. They aren't statistical, and leave out the method's own error."}, "search": ["the learned potential PET-MAD, with D3's dispersion, relaxed 32 placings of 2 pairs of endings, and has a work of separation of 0.52 J/m² for this one", "GeS ends, before relaxing and in one cell of its face, in Ge, S₂ at 1.6 Å, Ge at 2.2 Å", "CaGe₂O₅ ends, before relaxing and in one cell of its face, in O₃, Ge at 0.7 Å, Ge at 1.0 Å, Ge at 1.3 Å"], "other_endings": ["in the same DFT with CaGe₂O₅ ending in O₂, Ca at 0.4 Å, Ge at 0.9 Å, Ca at 1.4 Å, which ranks 0.01 J/m² behind: valence offset −2.84 eV, conduction offset +0.14 eV, dipole −0.83 eV and work of separation 0.72 J/m², with a bare ionisation energy of 7.12 eV for CaGe₂O₅ and O–Ge nearest across (its joined cell's furthest atom, of S, moved 1.89 Å; less sure, for a rearranged joined cell)", "another pair of endings ties with the first, in this ranking or in the potential's alone, so its values could have come first"], "bonding": "shortest distance across 1.82 Å (O–Ge, the film's atom first); contacts within 1.17 times their covalent radii and 0.7 Å of both atoms' shortest: O–Ge 2.6 per nm² at 1.82–1.88 Å, Ge–Ge 1.3 per nm² at 2.49 Å", "structure": {"cell_A": [[-7.204, 0.0, 0.0], [-3.602, -10.519, 0.0], [0.0, 0.0, 56.0]], "symbols": "Ge S S Ge Ge S S Ge Ge S S Ge Ge S S Ge Ge S S Ge Ge S S Ge Ge S S Ge Ge S S Ge Ge S S Ge Ge S S Ge Ge S S Ge Ge S S Ge Ge S S Ge Ge S S Ge Ge S S Ge Ge S S Ge Ge S S Ge Ge S S Ge Ge S S Ge Ge S S Ge O O Ca Ge Ca O O O O O Ge Ge Ge O O O O O Ca Ge Ca O O O O O Ge Ge Ge O O O O O Ca Ge Ca O O O O O Ge Ge Ge O O O O O Ca Ge Ca O O O O O Ge Ge Ge O O O O O Ca Ge Ca O O O O O Ge Ge Ge O O O O O Ca Ge Ca O O O O O Ge Ge Ge O O O O O Ca Ge Ca O O O O O Ge Ge Ge O O O O O Ca Ge Ca O O O O O Ge Ge Ge O O O", "substrate_atoms": 80, "positions_from_the_learned_potential_A": [[-4.5, -10.05, 6.87], [-6.3, -9.04, 8.14], [-4.5, -1.59, 8.15], [-6.31, -6.6, 8.63], [-6.3, -1.27, 9.75], [-4.5, -6.89, 10.2], [-6.3, -3.63, 10.33], [-4.5, -9.26, 10.93], [-4.5, -3.94, 11.92], [-6.3, -8.91, 12.52], [-4.5, -1.59, 12.63], [-6.3, -6.56, 13.18], [-6.3, -1.3, 14.22], [-4.5, -6.85, 14.77], [-6.3, -3.66, 14.83], [-4.5, -9.22, 15.38], [-4.5, -3.96, 16.43], [-6.3, -8.92, 16.98], [-4.5, -1.59, 17.04], [-6.3, -6.56, 17.59], [-6.3, -1.3, 18.63], [-4.5, -6.85, 19.18], [-6.3, -3.66, 19.24], [-4.5, -9.22, 19.79], [-4.5, -3.96, 20.84], [-6.3, -8.92, 21.39], [-4.5, -1.59, 21.45], [-6.3, -6.56, 22.0], [-6.3, -1.3, 23.04], [-4.49, -6.86, 23.58], [-6.31, -3.65, 23.68], [-4.53, -9.25, 24.21], [-4.55, -3.92, 25.32], [-6.3, -8.92, 25.81], [-4.49, -1.53, 25.9], [-6.38, -6.57, 26.43], [-6.3, -0.49, 27.17], [-4.55, -6.93, 28.04], [-6.34, -3.76, 28.83], [-5.53, -5.71, 29.6], [-8.1, -10.05, 6.87], [-9.9, -9.04, 8.14], [-0.9, -1.59, 8.15], [-2.7, -6.6, 8.63], [-2.7, -1.27, 9.75], [-8.11, -6.89, 10.2], [-2.7, -3.63, 10.33], [-8.1, -9.26, 10.93], [-8.1, -3.94, 11.92], [-9.9, -8.91, 12.52], [-0.9, -1.59, 12.63], [-2.7, -6.56, 13.18], [-2.7, -1.3, 14.22], [-8.1, -6.85, 14.77], [-2.7, -3.66, 14.83], [-8.1, -9.22, 15.38], [-8.1, -3.96, 16.43], [-9.91, -8.92, 16.98], [-0.9, -1.59, 17.04], [-2.7, -6.56, 17.59], [-2.7, -1.3, 18.63], [-8.1, -6.85, 19.18], [-2.7, -3.66, 19.24], [-8.1, -9.22, 19.79], [-8.1, -3.96, 20.84], [-9.91, -8.92, 21.39], [-0.9, -1.59, 21.45], [-2.7, -6.56, 22.0], [-2.7, -1.3, 23.04], [-8.12, -6.86, 23.6], [-2.69, -3.65, 23.74], [-8.09, -9.24, 24.22], [-8.06, -3.86, 25.32], [-9.93, -8.98, 25.79], [-0.91, -1.52, 25.89], [-2.47, -5.85, 26.91], [-2.72, -1.29, 27.5], [-8.02, -6.91, 28.06], [-2.72, -3.64, 28.18], [-1.16, -3.35, 29.81], [-2.01, -4.97, 49.13], [-1.59, -2.25, 48.94], [-5.33, -1.22, 48.48], [-2.42, -3.55, 48.15], [-1.95, -0.31, 47.99], [-3.87, -4.5, 47.52], [-3.58, -1.83, 47.29], [-7.19, -1.11, 46.87], [-1.54, -3.72, 46.53], [-6.07, -3.7, 46.77], [-7.35, -2.71, 46.14], [-4.72, -4.8, 45.9], [-3.8, -1.71, 45.58], [-5.14, -0.65, 45.14], [-2.46, -0.87, 44.87], [-4.04, -3.31, 44.91], [-7.5, -2.58, 44.41], [-3.83, -10.33, 44.35], [-2.04, -4.29, 43.95], [-1.16, -1.11, 43.49], [-5.69, -3.17, 43.07], [-2.12, -2.4, 42.66], [-7.38, -4.88, 42.56], [-3.76, -4.15, 42.1], [-7.09, -1.38, 42.06], [-4.4, -1.51, 41.93], [-5.73, -0.49, 41.42], [-3.06, -2.65, 41.12], [-7.59, -4.8, 40.83], [-1.72, -3.79, 40.31], [-6.23, -3.91, 40.18], [-2.36, -1.14, 40.15], [-5.93, -0.42, 39.68], [-3.99, -2.89, 39.58], [-7.62, -2.12, 39.18], [-4.95, -4.18, 38.75], [-4.08, -0.98, 38.32], [-0.5, -0.21, 37.92], [-5.77, -2.69, 37.82], [-2.14, -1.96, 37.35], [-3.67, -4.45, 37.32], [-8.18, -4.58, 37.19], [-2.31, -3.56, 36.67], [-1.44, -0.46, 36.38], [-5.98, -2.63, 36.09], [-7.32, -1.62, 35.57], [-4.62, -1.7, 35.48], [-6.13, -4.22, 35.4], [-2.54, -3.49, 34.95], [-2.4, -0.66, 34.86], [-6.03, -0.01, 34.41], [-3.34, -1.96, 34.06], [-7.96, -4.06, 33.5], [-4.38, -3.28, 33.32], [-4.22, -0.56, 33.07], [-5.96, -5.04, 32.51], [-2.06, -2.25, 32.75], [-6.83, -2.51, 32.14], [-1.19, -1.36, 31.5], [-5.31, -3.37, 31.85], [-4.26, -0.59, 31.28], [-4.13, -4.99, 30.66], [-8.54, -4.79, 30.88], [-4.49, -2.25, 30.72], [-7.41, -10.23, 49.13], [-6.99, -7.51, 48.94], [-3.52, -6.48, 48.48], [-7.82, -8.81, 48.15], [-7.36, -5.57, 47.99], [-9.27, -9.76, 47.52], [-8.98, -7.09, 47.29], [-5.39, -6.37, 46.87], [-6.94, -8.98, 46.53], [-4.27, -8.96, 46.77], [-5.55, -7.96, 46.14], [-10.13, -10.06, 45.9], [-9.21, -6.97, 45.58], [-3.34, -5.91, 45.14], [-7.86, -6.13, 44.87], [-9.44, -8.57, 44.91], [-5.7, -7.84, 44.41], [-5.63, -5.07, 44.35], [-7.45, -9.55, 43.95], [-6.57, -6.37, 43.49], [-3.89, -8.43, 43.07], [-7.52, -7.66, 42.66], [-5.58, -10.13, 42.56], [-9.16, -9.41, 42.1], [-5.29, -6.64, 42.06], [-2.6, -6.76, 41.93], [-3.93, -5.75, 41.42], [-8.46, -7.91, 41.12], [-5.79, -10.06, 40.83], [-7.12, -9.05, 40.31], [-4.43, -9.17, 40.18], [-7.76, -6.4, 40.15], [-4.13, -5.68, 39.68], [-9.39, -8.15, 39.58], [-5.82, -7.38, 39.18], [-10.35, -9.44, 38.75], [-2.28, -6.24, 38.32], [-5.91, -5.47, 37.92], [-3.97, -7.95, 37.82], [-7.54, -7.22, 37.35], [-9.07, -9.71, 37.32], [-6.38, -9.83, 37.19], [-7.72, -8.82, 36.67], [-6.84, -5.72, 36.38], [-4.17, -7.89, 36.08], [-5.51, -6.88, 35.57], [-2.81, -7.0, 35.44], [-4.31, -9.48, 35.38], [-7.88, -8.75, 34.93], [-7.8, -5.94, 34.83], [-4.22, -5.23, 34.46], [-8.71, -7.26, 34.04], [-6.02, -9.35, 33.47], [-9.7, -8.57, 33.26], [-2.47, -5.86, 33.02], [-4.02, -10.39, 32.23], [-7.41, -7.51, 32.62], [-4.8, -7.81, 32.14], [-6.13, -6.7, 31.74], [-3.08, -8.88, 31.64], [-2.69, -5.86, 31.27], [-9.05, -9.94, 30.75], [-2.59, -0.22, 30.87], [-2.65, -7.47, 30.58]], "relaxed_positions_A": [[-4.5, -10.05, 6.87], [-6.3, -9.04, 8.14], [-4.5, -1.59, 8.15], [-6.31, -6.6, 8.63], [-6.3, -1.27, 9.75], [-4.5, -6.89, 10.2], [-6.3, -3.63, 10.33], [-4.5, -9.26, 10.93], [-4.5, -3.94, 11.92], [-6.3, -8.91, 12.52], [-4.5, -1.59, 12.63], [-6.3, -6.56, 13.18], [-6.3, -1.3, 14.22], [-4.5, -6.85, 14.77], [-6.3, -3.66, 14.83], [-4.5, -9.22, 15.38], [-4.5, -3.96, 16.43], [-6.3, -8.92, 16.98], [-4.5, -1.59, 17.04], [-6.3, -6.56, 17.59], [-6.3, -1.3, 18.63], [-4.5, -6.85, 19.18], [-6.3, -3.66, 19.24], [-4.5, -9.22, 19.79], [-4.5, -3.96, 20.84], [-6.3, -8.92, 21.39], [-4.5, -1.59, 21.45], [-6.3, -6.56, 22.0], [-6.3, -1.3, 23.04], [-4.48, -6.87, 23.6], [-6.3, -3.68, 23.68], [-4.5, -9.26, 24.17], [-4.52, -3.9, 25.31], [-6.3, -8.97, 25.75], [-4.45, -1.55, 25.88], [-6.29, -6.63, 26.25], [-6.3, -0.54, 27.11], [-4.66, -6.89, 28.01], [-6.29, -3.84, 28.68], [-6.33, -6.03, 29.26], [-8.1, -10.05, 6.87], [-9.9, -9.04, 8.14], [-0.9, -1.59, 8.15], [-2.7, -6.6, 8.63], [-2.7, -1.27, 9.75], [-8.11, -6.89, 10.2], [-2.7, -3.63, 10.33], [-8.1, -9.26, 10.93], [-8.1, -3.94, 11.92], [-9.9, -8.91, 12.52], [-0.9, -1.59, 12.63], [-2.7, -6.56, 13.18], [-2.7, -1.3, 14.22], [-8.1, -6.85, 14.77], [-2.7, -3.66, 14.83], [-8.1, -9.22, 15.38], [-8.1, -3.96, 16.43], [-9.91, -8.92, 16.98], [-0.9, -1.59, 17.04], [-2.7, -6.56, 17.59], [-2.7, -1.3, 18.63], [-8.1, -6.85, 19.18], [-2.7, -3.66, 19.24], [-8.1, -9.22, 19.79], [-8.1, -3.96, 20.84], [-9.91, -8.92, 21.39], [-0.9, -1.59, 21.45], [-2.7, -6.56, 22.0], [-2.7, -1.3, 23.04], [-8.13, -6.88, 23.59], [-2.7, -3.66, 23.72], [-8.1, -9.26, 24.17], [-8.07, -3.87, 25.29], [-9.9, -8.99, 25.79], [-0.92, -1.52, 25.81], [-2.56, -5.47, 27.01], [-2.67, -1.35, 27.51], [-8.0, -6.95, 28.01], [-2.61, -3.55, 28.33], [-0.68, -3.2, 30.14], [-2.02, -4.92, 49.04], [-1.6, -2.2, 48.85], [-5.34, -1.17, 48.39], [-2.44, -3.5, 48.06], [-1.97, -0.26, 47.9], [-3.88, -4.45, 47.43], [-3.59, -1.78, 47.2], [-7.21, -1.06, 46.78], [-1.55, -3.67, 46.44], [-6.09, -3.65, 46.68], [-7.37, -2.65, 46.05], [-4.74, -4.75, 45.81], [-3.82, -1.66, 45.49], [-5.15, -0.6, 45.05], [-2.47, -0.82, 44.78], [-4.05, -3.26, 44.82], [-7.52, -2.53, 44.32], [-3.85, -10.28, 44.26], [-2.06, -4.24, 43.86], [-1.18, -1.06, 43.4], [-5.71, -3.12, 42.98], [-2.14, -2.35, 42.57], [-7.4, -4.82, 42.48], [-3.77, -4.1, 42.01], [-7.1, -1.33, 41.97], [-4.41, -1.45, 41.84], [-5.75, -0.44, 41.33], [-3.07, -2.59, 41.03], [-7.6, -4.75, 40.74], [-1.73, -3.74, 40.22], [-6.24, -3.86, 40.09], [-2.37, -1.09, 40.06], [-5.95, -0.36, 39.59], [-4.01, -2.84, 39.49], [-7.64, -2.07, 39.09], [-4.97, -4.13, 38.66], [-4.09, -0.93, 38.23], [-0.52, -0.16, 37.83], [-5.78, -2.64, 37.73], [-2.15, -1.91, 37.27], [-3.69, -4.4, 37.23], [-8.2, -4.52, 37.1], [-2.33, -3.51, 36.58], [-1.45, -0.41, 36.29], [-5.99, -2.57, 36.01], [-7.32, -1.56, 35.47], [-4.61, -1.66, 35.41], [-6.15, -4.16, 35.32], [-2.52, -3.43, 34.85], [-2.41, -0.61, 34.77], [-6.02, 0.09, 34.38], [-3.35, -1.92, 33.97], [-7.84, -4.04, 33.41], [-4.45, -3.18, 33.23], [-4.28, -0.5, 33.0], [-5.78, -5.2, 32.57], [-2.03, -2.16, 32.63], [-6.73, -2.99, 31.59], [-1.47, -1.1, 31.32], [-5.02, -3.55, 31.61], [-4.43, -0.48, 31.22], [-4.04, -4.79, 30.73], [-8.41, -4.8, 30.84], [-4.44, -2.12, 30.62], [-7.43, -10.18, 49.04], [-7.01, -7.46, 48.85], [-3.54, -6.43, 48.39], [-7.84, -8.76, 48.06], [-7.37, -5.52, 47.9], [-9.29, -9.71, 47.43], [-9.0, -7.04, 47.2], [-5.41, -6.31, 46.78], [-6.96, -8.92, 46.44], [-4.28, -8.91, 46.68], [-5.57, -7.91, 46.05], [-10.14, -10.01, 45.81], [-9.22, -6.92, 45.49], [-3.35, -5.86, 45.05], [-7.87, -6.08, 44.78], [-9.46, -8.52, 44.82], [-5.71, -7.79, 44.32], [-5.65, -5.02, 44.26], [-7.46, -9.5, 43.86], [-6.58, -6.32, 43.4], [-3.91, -8.38, 42.98], [-7.54, -7.61, 42.57], [-5.6, -10.08, 42.48], [-9.17, -9.36, 42.01], [-5.3, -6.59, 41.97], [-2.61, -6.71, 41.84], [-3.94, -5.7, 41.33], [-8.47, -7.85, 41.03], [-5.8, -10.01, 40.74], [-7.13, -8.99, 40.22], [-4.44, -9.12, 40.09], [-7.78, -6.35, 40.06], [-4.15, -5.62, 39.59], [-9.41, -8.1, 39.49], [-5.84, -7.33, 39.09], [-10.37, -9.39, 38.66], [-2.29, -6.19, 38.23], [-5.92, -5.42, 37.83], [-3.98, -7.89, 37.73], [-7.56, -7.17, 37.27], [-9.09, -9.66, 37.23], [-6.4, -9.78, 37.1], [-7.73, -8.77, 36.58], [-6.86, -5.66, 36.29], [-4.18, -7.83, 36.0], [-5.51, -6.82, 35.49], [-2.8, -6.95, 35.37], [-4.34, -9.43, 35.3], [-7.91, -8.7, 34.84], [-7.81, -5.89, 34.76], [-4.21, -5.16, 34.4], [-8.72, -7.21, 33.94], [-6.07, -9.3, 33.4], [-9.77, -8.5, 33.18], [-2.44, -5.78, 32.99], [-4.05, -10.38, 32.15], [-7.42, -7.5, 32.55], [-4.87, -7.93, 31.88], [-6.13, -6.67, 31.66], [-3.19, -8.76, 31.55], [-2.66, -5.73, 31.24], [-9.2, -9.84, 30.64], [-2.77, 0.05, 30.85], [-2.66, -7.33, 30.55]], "largest_force_eV_per_A": 0.055}, "notes_on_the_results": {"warnings": ["The joined cell has rearranged, moving an atom of Ge in GeS by 2.8 Å, and another search could end elsewhere."]}, "run_times": ["structure search with the learned potential PET-MAD and D3 (208 atoms): 785 s on 16 vCPUs (AMD EPYC).", "r²SCAN+rVV10 potentials and edges of a bulk crystal in our DFT code, 2 runs (8 to 16 atoms): 6 to 7 s each on 16 vCPUs (AMD EPYC, Intel Xeon).", "HSE06 band edges of a bulk crystal in our DFT code, 2 runs (8 to 16 atoms): 6 to 16 s each on 16 vCPUs (AMD EPYC).", "r²SCAN+rVV10 relaxation of a slab in our DFT code, 5 runs (80 to 208 atoms): 153 to 2,537 s each on 16 vCPUs (AMD EPYC, Intel Xeon).", "r²SCAN+rVV10 single point of a slab in our DFT code, 5 runs (80 to 208 atoms): 47 to 380 s each on 16 vCPUs (AMD EPYC)."]}